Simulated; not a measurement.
{"material": "I4/mmm Ba₂ZrO₄(001) on F-43m TaRuSb(110)", "family": "junctions of semiconductors and insulators", "design": {"substrate": "TaRuSb", "film": "Ba2ZrO4", "fit": 1}, "method": "One abrupt interface between two stoichiometric slabs in vacuum, at 0 K, with the film strained to the substrate. Indices are on the axes of each space group's standard setting. Each crystal was relaxed beforehand in r²SCAN+rVV10 in VASP. The learned potential PET-MAD ranked its faces and endings, and with D3 chose the arrangement, and but for magnetic metals and some other magnets set the film's thinning and inner displacements and each slab's far face, which DFT holds as they are. r²SCAN+rVV10 in our DFT code (PAW, 480 eV, dipole correction) relaxed up to 6 Å on each side of the interface, and the same atoms of each slab alone, for up to three pairs of endings. The values are those of the pair with the highest work of separation less the cost of its two cuts, which is the potential's less what the bare slabs gain in DFT. Band edges are those of the unstrained bulk crystals in HSE06, plus any spin–orbit shift from r²SCAN in VASP, lined up by the atoms' potentials in each slab's middle, and followed to the interface along any field there.", "check_against_measurements": {"summary": "The valence offsets were compared with published measurements on 103 pairs, whatever face was measured, and the conduction offsets on 40, many of them derived from measured gaps. They were 0.91 and 0.93 eV off (root mean square). Half of the valence offsets were within 0.38 eV, but 19 missed by over 1 eV, and the worst by 3.9 eV. Sorted afterwards, those with a face that is said to be made neutral by a partly filled plane, or with a warning of a field, did no better than predicting no change, and those with a gap of over 6 eV were about 1.2 eV off. The work and the dipole are unchecked. About a fifth of the library was added after this comparison: most of its magnets, ordered alloys and semimetals, every crystal of over 24 atoms, and those with Pr, Nd or a noble gas.", "properties": {"valence offset": {"bar": "missed, with a mean error in a change of 0.92 eV, against a bar of 0.35 and 1.76 for predicting no change", "least_change_taken_as_resolved": "0.95 eV"}, "conduction offset": {"bar": "missed, with a mean error in a change of 0.70 eV, against a bar of 0.35 and 1.42 for predicting no change", "least_change_taken_as_resolved": "0.95 eV"}}}, "known_limit": "Our DFT code often warns that a k-mesh, which is shifted off Γ, lacks the crystal's symmetry. For 107 bulk crystals with that warning, the HSE06 gaps were within 0.1 eV of VASP's. Its effect on the slabs is untested.", "warnings": ["Nothing tests how far the two crystals would react in time, or whether this interface could be grown. Other faces, endings or oxygen contents can give very different values."], "caution": "Some of these results are doubtful; see the notes after them.", "substrate": {"formula": "TaRuSb", "space_group": "F-43m", "lattice_lengths_A": [6.141, 6.141, 6.141], "face": "(110)", "cells_in_the_ending": 1, "outer_planes_before_relaxing": "TaRuSb, TaRuSb at 2.2 Å", "on_the_relaxed_bare_face": "each element's outermost atom lies at a depth of 0.0 Å for Sb, 0.4 Å for Ru and 0.4 Å for Ta", "hse06_gap_eV": 1.25, "r2scan_rvv10_gap_without_spin_orbit_coupling_eV": 0.86, "spin_orbit_coupling_included": true, "bare_ionisation_energy_eV": 4.77, "bare_electron_affinity_eV": 3.52}, "film": {"formula": "Ba2ZrO4", "space_group": "I4/mmm", "lattice_lengths_A": [4.182, 4.182, 13.431], "face": "(001)", "cells_in_the_ending": 1, "outer_planes_before_relaxing": "BaO, ZrO₂ at 2.1 Å", "on_the_relaxed_bare_face": "each element's outermost atom lies at a depth of 0.0 Å for O, 0.1 Å for Ba and 2.1 Å for Zr", "note": "The lattice lengths are the unstrained crystal's, and the bare levels the strained film's.", "hse06_gap_eV": 4.61, "r2scan_rvv10_gap_without_spin_orbit_coupling_eV": 3.61, "spin_orbit_coupling_included": true, "bare_ionisation_energy_eV": 4.72, "bare_electron_affinity_eV": 0.11}, "fit": "3 cells of Ba₂ZrO₄(001) on 2 of TaRuSb(110), with [010] along [1-10], in 53.3 Å² and 129 atoms; the film is strained by +3.8% and −2.1% in the plane and −0.3% along its normal", "values": {"valence_offset_eV": -4.22, "conduction_offset_eV": -0.85, "work_of_separation_J_per_m2": 1.54, "shortest_distance_across_A": 1.87, "interface_dipole_eV": -4.27, "alignment": "staggered (type II), with the lower conduction edge in Ba₂ZrO₄ and the higher valence edge in TaRuSb"}, "standard_errors": {}, "definitions": {"valence_offset_eV": "The film's valence edge less the substrate's.", "conduction_offset_eV": "The film's conduction edge less the substrate's.", "work_of_separation_J_per_m2": "The energy to part the interface into two relaxed slabs, with the film still strained.", "shortest_distance_across_A": "The shortest distance between an atom of the substrate and one of the film.", "interface_dipole_eV": "How far joining raises the film's levels against the substrate's, from where a common vacuum level puts them."}, "search": ["the learned potential PET-MAD, with D3's dispersion, relaxed 32 placings, and has a work of separation of 1.74 J/m² for this one", "TaRuSb ends, before relaxing and in one cell of its face, in TaRuSb, TaRuSb at 2.2 Å", "Ba₂ZrO₄ ends, before relaxing and in one cell of its face, in BaO, ZrO₂ at 2.1 Å"], "other_endings": [], "bonding": "shortest distance across 1.87 Å (O–Ta, the film's atom first); contacts within 1.17 times their covalent radii and 0.7 Å of both atoms' shortest: O–Ta 3.8 per nm² at 1.87–2.06 Å, Ba–Ru 3.8 per nm² at 2.93–3.01 Å, Ba–Sb 7.5 per nm² at 3.49–3.51 Å", "structure": {"cell_A": [[4.342, 0.0, 0.0], [0.0, 12.281, 0.0], [0.0, 0.0, 56.0]], "symbols": "Ta Ru Sb Ta Ru Sb Ta Ru Sb Ta Ru Sb Ta Ru Sb Ta Ru Sb Ta Ru Sb Ta Ru Sb Ta Ru Sb Ta Ru Sb Ta Ru Sb Ta Ru Sb Ta Ru Sb Ta Ru Sb Ta Ru Sb Ta Ru Sb Ta Ru Sb Ta Ru Sb Ta Ru Sb Ta Ru Sb Ta Ru Sb Ta Ru Sb O Ba Zr O O Ba O O Ba Zr O O Ba O O Ba Zr O O Ba O O Ba Zr O O Ba O O Ba Zr O O Ba O O Ba Zr O O Ba O O Ba Zr O O Ba O O Ba Zr O O Ba O O Ba Zr O O Ba O", "substrate_atoms": 66, "positions_from_the_learned_potential_A": [[0.0, 12.28, 7.24], [2.18, 4.65, 7.24], [0.0, 2.97, 6.93], [2.17, 3.09, 9.21], [4.34, 1.5, 9.28], [2.17, 0.02, 9.34], [0.0, 12.27, 11.47], [2.17, 4.61, 11.46], [0.0, 3.07, 11.43], [2.17, 3.07, 13.61], [0.0, 1.54, 13.61], [2.17, 0.0, 13.61], [0.0, 0.0, 15.78], [2.17, 4.61, 15.78], [0.0, 3.07, 15.78], [2.17, 3.07, 17.95], [0.0, 1.54, 17.95], [2.17, 0.0, 17.95], [0.0, 0.0, 20.12], [2.17, 4.61, 20.12], [0.0, 3.07, 20.12], [2.17, 3.07, 22.3], [0.0, 1.54, 22.3], [2.17, 0.0, 22.3], [4.34, 0.0, 24.47], [2.17, 4.59, 24.46], [4.34, 3.07, 24.46], [2.17, 3.07, 26.61], [4.34, 1.51, 26.61], [2.17, 0.0, 26.62], [4.34, 12.07, 28.77], [2.17, 4.65, 28.68], [4.34, 3.04, 28.76], [0.0, 6.14, 7.24], [2.18, 10.79, 7.24], [0.0, 9.11, 6.93], [2.17, 9.23, 9.21], [4.34, 7.64, 9.28], [2.17, 6.16, 9.34], [0.0, 6.13, 11.47], [2.17, 10.75, 11.46], [0.0, 9.21, 11.43], [2.17, 9.21, 13.61], [0.0, 7.68, 13.61], [2.17, 6.14, 13.61], [0.0, 6.14, 15.78], [2.17, 10.75, 15.78], [0.0, 9.21, 15.78], [2.17, 9.21, 17.95], [0.0, 7.68, 17.95], [2.17, 6.14, 17.95], [0.0, 6.14, 20.12], [2.17, 10.75, 20.12], [0.0, 9.21, 20.12], [2.17, 9.21, 22.3], [0.0, 7.68, 22.3], [2.17, 6.14, 22.3], [0.0, 6.13, 24.47], [2.17, 10.75, 24.44], [4.34, 9.22, 24.44], [2.17, 9.17, 26.6], [4.34, 7.65, 26.53], [2.17, 6.17, 26.64], [4.34, 5.95, 29.16], [2.17, 10.61, 28.63], [4.34, 8.98, 28.82], [4.33, 1.44, 49.07], [2.18, 11.68, 48.94], [0.0, 1.44, 47.01], [2.16, 1.44, 47.02], [4.32, 11.68, 46.99], [2.17, 11.67, 45.02], [4.34, 1.45, 44.87], [2.17, 11.67, 42.43], [0.0, 1.44, 42.29], [2.17, 11.67, 40.31], [0.0, 11.67, 40.31], [2.17, 1.44, 40.31], [0.0, 1.44, 38.34], [2.17, 11.67, 38.2], [4.34, 1.69, 35.63], [2.17, 11.6, 35.65], [0.0, 1.47, 33.7], [2.17, 1.49, 33.45], [4.34, 11.76, 33.64], [2.17, 11.46, 31.57], [4.34, 0.37, 30.54], [4.33, 9.63, 49.07], [2.18, 7.58, 48.94], [0.0, 9.63, 47.01], [2.16, 9.63, 47.02], [4.32, 7.58, 46.99], [2.17, 7.58, 45.02], [4.34, 9.63, 44.87], [2.17, 7.58, 42.43], [0.0, 9.63, 42.29], [2.17, 7.58, 40.31], [0.0, 7.58, 40.31], [2.17, 9.63, 40.31], [0.0, 9.63, 38.34], [2.17, 7.58, 38.2], [4.33, 9.8, 35.84], [2.18, 7.58, 35.6], [0.0, 9.63, 33.71], [2.17, 9.62, 33.8], [4.34, 7.55, 33.88], [2.16, 7.83, 31.39], [4.33, 9.54, 31.77], [4.33, 5.54, 49.07], [2.18, 3.49, 48.94], [0.0, 5.53, 47.01], [2.16, 5.53, 47.02], [4.32, 3.49, 46.99], [2.17, 3.49, 45.02], [4.34, 5.54, 44.87], [2.17, 3.49, 42.43], [0.0, 5.53, 42.29], [2.17, 3.48, 40.31], [0.0, 3.48, 40.31], [2.17, 5.53, 40.31], [0.0, 5.53, 38.34], [2.17, 3.49, 38.2], [4.33, 5.27, 35.52], [2.17, 3.58, 35.6], [4.34, 5.58, 33.49], [2.17, 5.53, 33.43], [4.34, 3.46, 33.08], [2.17, 3.57, 31.51], [4.34, 5.96, 31.18]], "relaxed_positions_A": [[0.0, 12.28, 7.24], [2.18, 4.65, 7.24], [0.0, 2.97, 6.93], [2.17, 3.09, 9.21], [4.34, 1.5, 9.28], [2.17, 0.02, 9.34], [0.0, 12.27, 11.47], [2.17, 4.61, 11.46], [0.0, 3.07, 11.43], [2.17, 3.07, 13.61], [0.0, 1.54, 13.61], [2.17, 0.0, 13.61], [0.0, 0.0, 15.78], [2.17, 4.61, 15.78], [0.0, 3.07, 15.78], [2.17, 3.07, 17.95], [0.0, 1.54, 17.95], [2.17, 0.0, 17.95], [0.0, 0.0, 20.12], [2.17, 4.61, 20.12], [0.0, 3.07, 20.12], [2.17, 3.07, 22.3], [0.0, 1.54, 22.3], [2.17, 0.0, 22.3], [4.34, -0.0, 24.47], [2.17, 4.59, 24.48], [4.34, 3.07, 24.47], [2.17, 3.08, 26.65], [4.34, 1.52, 26.65], [2.17, 0.01, 26.61], [4.34, 12.08, 28.75], [2.17, 4.71, 28.68], [4.34, 3.1, 28.77], [0.0, 6.14, 7.24], [2.18, 10.79, 7.24], [0.0, 9.11, 6.93], [2.17, 9.23, 9.21], [4.34, 7.64, 9.28], [2.17, 6.16, 9.34], [0.0, 6.13, 11.47], [2.17, 10.75, 11.46], [0.0, 9.21, 11.43], [2.17, 9.21, 13.61], [0.0, 7.68, 13.61], [2.17, 6.14, 13.61], [0.0, 6.14, 15.78], [2.17, 10.75, 15.78], [0.0, 9.21, 15.78], [2.17, 9.21, 17.95], [0.0, 7.68, 17.95], [2.17, 6.14, 17.95], [0.0, 6.14, 20.12], [2.17, 10.75, 20.12], [0.0, 9.21, 20.12], [2.17, 9.21, 22.3], [0.0, 7.68, 22.3], [2.17, 6.14, 22.3], [-0.0, 6.14, 24.48], [2.17, 10.76, 24.45], [4.34, 9.22, 24.45], [2.17, 9.21, 26.64], [4.34, 7.68, 26.56], [2.17, 6.21, 26.62], [4.34, 6.0, 29.18], [2.17, 10.64, 28.68], [4.34, 8.98, 28.87], [4.32, 1.45, 49.04], [2.18, 11.69, 48.92], [0.0, 1.45, 46.99], [2.16, 1.45, 47.0], [4.32, 11.69, 46.96], [2.17, 11.68, 44.99], [4.33, 1.46, 44.85], [2.17, 11.68, 42.4], [-0.0, 1.45, 42.26], [2.17, 11.68, 40.29], [-0.0, 11.68, 40.29], [2.17, 1.45, 40.29], [-0.0, 1.45, 38.32], [2.17, 11.68, 38.18], [4.34, 1.68, 35.64], [2.17, 11.61, 35.59], [-0.0, 1.47, 33.7], [2.17, 1.49, 33.47], [4.34, 11.76, 33.68], [2.17, 11.44, 31.5], [4.34, 0.37, 30.53], [4.32, 9.64, 49.04], [2.18, 7.59, 48.92], [0.0, 9.64, 46.99], [2.16, 9.64, 47.0], [4.32, 7.59, 46.96], [2.17, 7.59, 44.99], [4.33, 9.65, 44.85], [2.17, 7.59, 42.4], [-0.0, 9.64, 42.26], [2.17, 7.59, 40.29], [-0.0, 7.59, 40.29], [2.17, 9.64, 40.29], [-0.0, 9.64, 38.32], [2.17, 7.59, 38.18], [4.33, 9.82, 35.86], [2.17, 7.55, 35.53], [0.0, 9.63, 33.71], [2.17, 9.61, 33.8], [4.34, 7.56, 33.88], [2.17, 7.84, 31.39], [4.33, 9.59, 31.79], [4.32, 5.55, 49.04], [2.18, 3.5, 48.92], [0.0, 5.55, 46.99], [2.16, 5.54, 47.0], [4.32, 3.5, 46.96], [2.17, 3.5, 44.99], [4.33, 5.55, 44.85], [2.17, 3.5, 42.4], [-0.0, 5.54, 42.26], [2.17, 3.5, 40.29], [-0.0, 3.5, 40.29], [2.17, 5.54, 40.29], [-0.0, 5.54, 38.32], [2.17, 3.5, 38.18], [4.34, 5.3, 35.52], [2.17, 3.61, 35.51], [4.34, 5.59, 33.42], [2.17, 5.55, 33.42], [4.34, 3.48, 33.13], [2.17, 3.56, 31.46], [4.34, 5.94, 31.23]], "largest_force_eV_per_A": 0.063}, "notes_on_the_results": {"warnings": ["Alone, the slab of TaRuSb has states deep in its gap, as a face that isn't fully reconstructed does. Its bare levels, the dipole and the work may therefore be far from a real surface's, and so may the line-up where the crystals hardly bond.", "The slab of Ba₂ZrO₄ carries a field, by which its levels are put 0.30 eV lower at the interface than in its middle. The values are less sure for that.", "The joined cell has rearranged, moving an atom of O in Ba₂ZrO₄ by 1.4 Å, and another search could end elsewhere.", "The crystals have begun to react or mix, and the values include that. These atoms have lost at least half of their shortest bonds to their own crystal, and are bonded to the other: 1 O of Ba₂ZrO₄ (from Zr to Ta)."]}, "run_times": ["structure search with the learned potential PET-MAD and D3 (129 atoms): 327 s on 16 vCPUs (AMD EPYC).", "r²SCAN+rVV10 potentials and edges of a bulk crystal in our DFT code, 2 runs (3 to 7 atoms): 5 to 8 s each on 16 vCPUs (AMD EPYC).", "HSE06 band edges of a bulk crystal in our DFT code, 2 runs (3 to 7 atoms): 8 to 9 s each on 16 vCPUs (AMD EPYC).", "r²SCAN+rVV10 relaxation of a slab in our DFT code (129 atoms): 4,662 s on 16 vCPUs (Intel Xeon).", "r²SCAN+rVV10 single point of a slab in our DFT code (129 atoms): 1,563 s on 16 vCPUs (AMD EPYC).", "r²SCAN+rVV10 relaxation of a slab in our DFT code, 2 runs (63 to 66 atoms): 66 to 77 s each on 16 vCPUs (AMD EPYC, Intel Xeon).", "r²SCAN+rVV10 single point of a slab in our DFT code, 2 runs (63 to 66 atoms): 78 to 86 s each on 16 vCPUs (Intel Xeon)."]}